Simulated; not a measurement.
{"title": "The binding of C–C pairs in CuAl₂", "host": {"structure": "the θ phase", "space_group": "I4/mcm (140)", "sites_in_the_supercell": 96, "its_shortest_side_Å": 12.0}, "method": "Plane-wave PAW DFT in VASP 6.6.1, at 0 K and with no zero-point energy, in one periodic supercell of the ideal crystal. The learned potential PET-MAD proposed starts, and r²SCAN relaxed them. PBEsol and RPBE are single points on those structures, scaled to each one's own volume, and might themselves prefer others. All three share r²SCAN's corrections for a denser k-mesh and for elastic images. Relaxations were at a fixed lattice, at 420 eV on a 2×2×2 shifted mesh. The pairs' began shaken, and any symmetry that they nearly ended with was then made exact. The guests' values are from final single points at 500 eV, on a 4×4×4 shifted mesh, with Gaussian smearing of 0.2 eV extrapolated to none. The denser mesh is 6×6×6 shifted, with r²SCAN's density held, so VASP warns of its stress and forces, which aren't used. The ratios of the host's axes are r²SCAN's in our DFT code, another code. The potential relaxed 35 placings of the pair, and r²SCAN 3 of those: the nearest few, and the potential's lowest. So a lower form, or a bound one further apart, can have been missed. Sites are compared without the correction for images, in the limit where the host is rich in Al, and another composition can favour another site. No run with a guest had spin.", "definitions": "A binding energy is the total energy of the two lone guests' cells, less that of the pair's cell and the perfect one, so it's positive where they attract. It's corrected for each cell's elastic energy with its periodic images, by point dipoles in an anisotropic continuum, from r²SCAN's stresses and stiffness in all three methods. Each guest is on the site that r²SCAN found lowest for it alone, of those listed as tried, and may shift in a pair. Only the lowest place of each sort is given, and another, such as a second kind of void, can lie within 0.03 eV. The host lacks only the atoms that the guests replace. No further vacancy, antisite or third guest takes part, and nothing precipitates, though any of those may lie far lower. Spins are collinear, with no spin–orbit coupling. A relaxation volume is that by which the free crystal would swell, and a moment is that in the atom's own sphere. A guest's neighbours are the host's atoms up to 0.35 Å beyond its nearest. A lone guest's offset of under 0.1 Å from its site may only be left from a shaken start.", "lab_check": "Pairs in compounds haven't been checked against measurements.", "known_errors": "The cell's size is probably the largest error. Going from 108 to 256 atoms moved r²SCAN's binding energy of the closest pair by 0.004 eV (2%) for Al–Al in Cu and 0.005 (10%) for Cu–Cu in Al, but by 0.08 (48%) for Ti–O in Al, whose greatest fell by 0.06 (60%). So one of under about 0.1 eV may be the cell's, even where the methods agree. Relaxing at the coarser settings can leave 0.02 eV, which is 20% of a weak binding of 0.1 eV. In five cases, denser meshes moved r²SCAN's by up to 0.024 eV (at most 14% of a case's largest), and the other two methods', with the shared correction, by up to 0.04 (at most 42%). In two, a higher cutoff with harder datasets moved them by up to 0.008 eV (5%). Those tests moved a lone guest's relaxation volume by up to 1.3 Å³ (20%). A harder search with the same potential, from another seed, found no lower pair in 6 of 6 cases. All these tests were in Al or Cu, but for one of the self-consistent mesh in Mo. Halving the smearing moves a binding energy by 0.005 eV on average (5% of a weak one), and by up to 0.025. No second code has repeated these values.", "host's_volume_per_atom_Å³": {"r²SCAN": 14.35, "PBEsol": 14.46, "RPBE": 15.27}, "lone_guests_in_r²SCAN": {"C": {"site": "between the sites", "other_sites_tried_eV_above_it": {"off-centre in a vacancy of Al": 1.33, "off-centre in a vacancy of Cu": 1.42}, "neighbours_Å": "4 Al at 1.96", "Bader_charge": -2.62, "relaxation_volume_Å³": 7.5, "principal_elastic_dipoles_eV": [4.5, 4.5, 7.0]}}, "pairs": [{"distance_Å": 3.16, "binding_energy_eV": {"r²SCAN": -0.272, "PBEsol": -0.187, "RPBE": -0.295}, "of_which_the_corrections_eV": {"for_images": 0.051, "to_the_densest_mesh": 0.063}, "r²SCAN": {"shared_neighbours": 2, "change_in_relaxation_volume_Å³": -1.8, "host's_largest_move_Å": 0.47, "first C": {"neighbours_Å": "1 Al at 1.95, 1 Al at 2.00, 1 Al at 2.01, 1 Al at 2.13, 1 Al at 2.18", "Bader_charge": -2.78}, "second C": {"neighbours_Å": "1 Al at 1.95, 1 Al at 2.00, 1 Al at 2.01, 1 Al at 2.13, 1 Al at 2.18", "Bader_charge": -2.78}}}, {"distance_Å": 3.21, "binding_energy_eV": {"r²SCAN": 0.517, "PBEsol": 0.507, "RPBE": 0.402}, "of_which_the_corrections_eV": {"for_images": 0.021, "to_the_densest_mesh": 0.038}, "r²SCAN": {"shared_neighbours": 2, "change_in_relaxation_volume_Å³": -0.8, "host's_largest_move_Å": 0.54, "first C": {"neighbours_Å": "1 Al at 1.96, 2 Al at 2.00, 1 Al at 2.04, 1 Al at 2.19", "Bader_charge": -2.87}, "second C": {"neighbours_Å": "1 Al at 1.96, 2 Al at 2.00, 1 Al at 2.04, 1 Al at 2.19", "Bader_charge": -2.87}}}, {"distance_Å": 5.16, "binding_energy_eV": {"r²SCAN": -0.017, "PBEsol": 0.004, "RPBE": -0.013}, "of_which_the_corrections_eV": {"for_images": 0.027, "to_the_densest_mesh": 0.034}, "r²SCAN": {"shared_neighbours": 0, "change_in_relaxation_volume_Å³": 0.0, "host's_largest_move_Å": 0.3, "first C": {"neighbours_Å": "1 Al at 1.95, 2 Al at 1.96, 1 Al at 1.97", "Bader_charge": -2.62}, "second C": {"neighbours_Å": "1 Al at 1.94, 2 Al at 1.96, 1 Al at 1.98", "Bader_charge": -2.64}}}], "greatest_binding_energy_of_these_eV": {"r²SCAN": 0.517, "PBEsol": 0.507, "RPBE": 0.402}, "the_methods'_agreement": {"r²SCAN's_lowest_form_within_0.15_Å_of_the_closest": "attracts in r²SCAN, PBEsol and RPBE", "each_method's_lowest_form": "attracts in r²SCAN, PBEsol and RPBE", "methods_that_prefer_another_form_than_r²SCAN's_by_over_0.02_eV": "none"}, "pairing_constant": {"about": "The number of pairs over the product of the lone guests' numbers, all three counted per host atom, in a dilute solution at equilibrium. It's summed over the listed forms that bind, each by its number of orientations, and has no vibrational or magnetic entropy, so it's good only to an order of magnitude at best. It's less sure where a lone guest rattles on its site, as F does in Cu, whose 24 orientations could as well count as one. The guests may not move fast enough to reach it.", "log10_at_100_°C": {"r²SCAN": 7.8, "PBEsol": 7.6, "RPBE": 6.2}, "log10_at_400_°C": {"r²SCAN": 4.6, "PBEsol": 4.6, "RPBE": 3.8}}, "atoms_near_r²SCAN's_lowest_pair_Å": "C 0.00 0.00 0.00; C 2.26 -2.26 0.23; Al 1.30 -1.30 -1.18; Al 0.96 -0.96 1.41; Al 3.74 -1.54 1.36; Al 1.54 -3.74 1.36; Al 0.73 1.48 -1.13; Al -1.48 -0.73 -1.13; Al 3.43 -3.43 -0.98; Al -1.17 1.17 1.20; Cu 2.78 0.52 0.11; Cu -0.52 -2.78 0.11; Al 4.75 -0.51 -1.15; Al 0.51 -4.75 -1.15; Al 1.76 2.49 1.38; Al -2.49 -1.76 1.38; Cu 5.63 -2.63 0.11; Cu 2.63 -5.63 0.11; Cu -0.37 3.37 0.11; Cu -3.37 0.37 0.11", "doubts": ["Some of these results are doubtful; see the notes after them."], "notes_on_the_results": {"doubts": ["At 5.16 Å, the correction to the densest mesh is over half the size of r²SCAN's binding energy, and a denser one could change it again. The methods share that correction, so their agreement doesn't test it."]}, "run_times": ["a reference's energy against its size, by r²SCAN in VASP, 3 runs (4 to 6 atoms): 88 to 1,612 s each on 32 vCPUs (AMD EPYC).", "a reference's energy against its size, by PBEsol in VASP (6 atoms): 805 s on 32 vCPUs (AMD EPYC).", "a reference's energy against its size, by RPBE in VASP (6 atoms): 822 s on 32 vCPUs (AMD EPYC).", "a relaxation by r²SCAN at the quick settings, in VASP, 16 runs (96 to 98 atoms): 474 to 9,982 s each on 32 vCPUs (AMD EPYC, Intel Xeon).", "the strained host, for its stiffness, by r²SCAN in VASP, 6 runs (6 atoms): 891 to 1,284 s each on 32 vCPUs (AMD EPYC).", "tests of the perfect cell for a distortion and a moment, by r²SCAN in VASP (96 atoms): 3,405 s on 32 vCPUs (Intel Xeon).", "a single point by r²SCAN at the final settings, and on a denser mesh with its density held, in VASP, 7 runs (96 to 98 atoms): 1,790 to 12,965 s each on 32 vCPUs (AMD EPYC, Intel Xeon).", "a search with the learned potential PET-MAD, 7 runs: 29 to 217 s each on 8 vCPUs (AMD EPYC, Intel Xeon).", "a single point by PBEsol at the final settings, in VASP, 5 runs (96 to 98 atoms): 470 to 2,835 s each on 32 vCPUs (AMD EPYC, Intel Xeon).", "a single point by RPBE at the final settings, in VASP, 5 runs (96 to 98 atoms): 765 to 3,021 s each on 32 vCPUs (AMD EPYC, Intel Xeon)."]}